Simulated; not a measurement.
{"series": "Adsorption of ClF3 on monoclinic HfO₂(-111)", "what_changes": "how the surface is ended", "about": "These values are gathered from the members' own records, and the series may have further members that aren't given here. A pair of members is compared in the methods that have both. The methods disagree on it if two put it in opposite orders, each by more than any stated margin, and it's otherwise too close to tell if one is within that margin. Signs are counted likewise. A percentage is null where the mean size is within the margin. Agreement between methods doesn't show that they're right.", "quantities": [{"quantity": "adsorption energy, in eV", "methods_and_checks": ["Plane-wave PAW DFT, with one adsorbate in a periodic slab's cell. A learned potential proposed the poses, r²SCAN+rVV10 relaxed the best, and the other functionals took its lowest structure, which they relaxed again on metals and left as it was elsewhere, so another form may be lower in them. Each value is for the lowest structure found in which the adsorbate stays whole, counted from the clean slab and the free adsorbate, and is negative for binding. A member that reacted in every start, or in effect in its lowest structure, is missing. Reactions weren't searched for and no barrier was calculated, so a member with no remark on a lower product may be only metastable too. Members can also differ in their cell, as each one's coverage shows, and unlike surfaces in their slab's thickness and in how fully they're ended."], "members": [{"member": "bare monoclinic HfO₂(-111)", "note": "0.8 per nm²; F bonded to the surface's Hf at 2.20 Å; the search also met a lower product of a reaction, at -3.89 eV in r²SCAN+rVV10; its class is unchecked against measurements", "r²SCAN+rVV10": -1.88, "rev-vdW-DF2": -1.7, "RPBE-D3": -1.3, "HSE06-D3": -1.47, "ωB97M-V": -1.32}, {"member": "chlorinated monoclinic HfO₂(-111), with 2.3 terminal Cl and 6.9 bridging Cl per nm²", "note": "0.8 per nm²; F bonded to the surface's Hf at 2.12 Å, with 1 Cl–F bond much stretched; the search also met a lower product of a reaction, at -1.51 eV in r²SCAN+rVV10; its class is unchecked against measurements; its own record has a doubt", "r²SCAN+rVV10": -0.71, "rev-vdW-DF2": -0.63, "RPBE-D3": -0.27, "HSE06-D3": -0.46, "ωB97M-V": -0.42}, {"member": "fluorinated monoclinic HfO₂(-111), with 18.3 F per nm²", "note": "0.8 per nm²; F bonded to the surface's Hf at 2.10 Å, with 1 Cl–F bond much stretched, with 1 Hf–F bond of the slab opened; counted from a metastable form of the clean slab; its class is unchecked against measurements; its own record has a doubt", "r²SCAN+rVV10": -1.02, "rev-vdW-DF2": -0.74, "RPBE-D3": -0.38, "HSE06-D3": -0.86, "ωB97M-V": -0.98}, {"member": "hydroxylated monoclinic HfO₂(-111), with 2.3 terminal OH and 2.3 bridging OH per nm²", "note": "0.8 per nm²; F bonded to the surface's Hf at 2.09 Å, with 1 Cl–F bond much stretched; the search also met a lower product of a reaction, at -3.25 eV in r²SCAN+rVV10; its class is unchecked against measurements; its own record has a doubt", "r²SCAN+rVV10": -2.11, "rev-vdW-DF2": -1.88, "RPBE-D3": -1.45, "HSE06-D3": -1.71, "ωB97M-V": -1.64}, {"member": "hydroxylated monoclinic HfO₂(-111), with 2.3 terminal OH, 2.3 bridging OH and 2.3 H₂O per nm²", "note": "0.8 per nm²; F bonded to the surface's Hf at 2.10 Å, hydrogen-bonded, with 1 Cl–F bond much stretched; its class is unchecked against measurements; its own record has a doubt", "r²SCAN+rVV10": -1.86, "rev-vdW-DF2": -1.63, "RPBE-D3": -1.29, "HSE06-D3": -1.52, "ωB97M-V": -1.52}], "agreement": {"margin": 0.05, "all methods": {"on_each_member's_sign": {"agree": 5, "disagree": 0}, "on_each_pair's_order": {"agree": 9, "disagree": 1}}, "rev-vdW-DF2 against r²SCAN+rVV10": {"on_each_member's_sign": {"agree": 5, "disagree": 0}, "on_each_pair's_order": {"agree": 9, "disagree": 0, "too_close_to_tell": 1}, "mean_difference": 0.2, "mean_absolute_difference_as_percent_of_the_mean_size": 13.2, "mean_absolute_difference_in_changes_between_members_as_percent_of_their_mean_size": 12.3}, "RPBE-D3 against r²SCAN+rVV10": {"on_each_member's_sign": {"agree": 5, "disagree": 0}, "on_each_pair's_order": {"agree": 9, "disagree": 0, "too_close_to_tell": 1}, "mean_difference": 0.578, "mean_absolute_difference_as_percent_of_the_mean_size": 38.1, "mean_absolute_difference_in_changes_between_members_as_percent_of_their_mean_size": 13.9}, "HSE06-D3 against r²SCAN+rVV10": {"on_each_member's_sign": {"agree": 5, "disagree": 0}, "on_each_pair's_order": {"agree": 9, "disagree": 0, "too_close_to_tell": 1}, "mean_difference": 0.312, "mean_absolute_difference_as_percent_of_the_mean_size": 20.6, "mean_absolute_difference_in_changes_between_members_as_percent_of_their_mean_size": 17.8}, "ωB97M-V against r²SCAN+rVV10": {"on_each_member's_sign": {"agree": 5, "disagree": 0}, "on_each_pair's_order": {"agree": 9, "disagree": 0, "too_close_to_tell": 1}, "mean_difference": 0.34, "mean_absolute_difference_as_percent_of_the_mean_size": 22.4, "mean_absolute_difference_in_changes_between_members_as_percent_of_their_mean_size": 33.3}}}]}